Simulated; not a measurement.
{"property": "ideal tensile strength", "host": "InN", "host_structure": "wurtzite", "load": "tension along [1 0 -1 0]", "series": ["Ideal strengths of wurtzite InN", "The ideal strength of wurtzite crystals in tension along [1 0 -1 0]"], "definition": "The crystal is stretched along [1 0 -1 0], which is z, with its atoms and the other five stresses relaxed. The x axis is along [-1 2 -1 0]. The ideal strength is the first peak of the true stress against the engineering strain, along a path that keeps the cell's periodicity and the symmetry that the load leaves. It is an upper bound for a crystal with no defects, and real ones usually fail far below it.", "method": "r²SCAN, PBEsol and RPBE each relaxed the crystal and followed its own path, in VASP 6.6.1 (a patched build), in a cell of 4 atoms with 2,304 k-points and Gaussian smearing of 0.1 eV. All values are from plane waves to 600 eV and the PAW datasets In_d_GW and N_GW_new. Stresses were corrected for the basis's Pulay stress. An optimiser of ours relaxed whatever the load's symmetry leaves free, until what was left should change the stress by about 1% or 0.02 GPa, though a point, even the peak, can be some 6% high where the crystal is about to give way. The highest point was then nudged, within that symmetry, and relaxed again more tightly. A fall of under 2% or 0.03 GPa isn't counted as a peak. The peak is the highest calculated point, so its strain can be off by half a step, and its stress can be about 2% low. HSE06 is a single point at r²SCAN's peak, on 144 k-points. Its stress is the slope of its energy along that path, with r²SCAN's change to the finer mesh added, so it only estimates its own peak. The runs had no spin, and at the highest stress a start from parallel moments found no lower state. r²SCAN's path was tested near its highest stress, and further back if it was unstable there. The test took the phonons by finite displacements (Phonopy), at the 8 wavevectors of a supercell of 32 atoms with 48 k-points, and long waves in every direction from the elastic constants under that stress. It misses instabilities at other wavevectors, and any that has healed by that strain. Wavevectors are in the conventional cell's reciprocal vectors. Gaps are those on the k-mesh. There is no spin–orbit coupling, zero-point motion or temperature.", "known_errors": "On the cases calculated so far, the main method missed its check against published measurements, most of them taken from abstracts or at second hand: the limit in tension should be at least the strength of the best whiskers, nanowires and sheets, and was 2.4 times that at the median of 31 axes. But it was over 10% below in 5, mostly fcc metals along [1 1 0], whose measurements are themselves doubtful. Over all, the order was right in 84% of the pairs whose measurements differ by over 30%. In a sample of cases, a finer k-mesh with less smearing moved most peaks by under 1%, but several metals' by up to 7%. Where a curve pauses, the mesh can also decide whether that pause counts as the first peak, and so change the value severalfold. Single points in a second code, our DFT code, on the same structures gave most peak stresses within 2%, and all over 1 GPa within 6%. Where PBEsol's peak was estimated in the same way as HSE06's, as a test, it missed that functional's own by 1% at the median, but by over 10% in a few cases.", "peak_stress_GPa": {"r2SCAN": 23.6, "PBEsol": 23.1, "RPBE": 21.3, "HSE06": 25.8}, "agreement": "The methods span 4.5 GPa, or 19% of their mean size.", "strain_at_the_peak_percent": {"r2SCAN": 16.9, "PBEsol": 17.5, "RPBE": 20.0}, "how_the_path_ends": {"r2SCAN, PBEsol and RPBE": "The stress passes through a smooth peak."}, "earlier_instability": "In r²SCAN no tested phonon or long wave is clearly unstable at a strain of 16.2%, where the stress is 99% of its highest.", "peak_stress_over_modulus_under_this_load_r2SCAN": 0.149, "unstrained_crystal": {"space_group": "P6_3mc (186)", "conventional_cell_to_which_the_indices_refer": {"r2SCAN": {"a_ang": 3.547, "c_ang": 5.722, "gamma": 120.0}, "PBEsol": {"a_ang": 3.536, "c_ang": 5.711, "gamma": 120.0}, "RPBE": {"a_ang": 3.61, "c_ang": 5.835, "gamma": 120.0}}, "modulus_under_this_load_from_the_elastic_constants_r2SCAN_GPa": 158, "the_same_from_a_parabola_through_the_path's_first_three_points_r2SCAN_GPa": 159, "structure_r2SCAN": {"cell_ang": [[-1.774, 0.0, 3.072], [3.547, 0.0, 0.0], [0.0, 5.722, 0.0]], "atoms_ang": ["In 1.774 -0.007 1.024", "In 0.000 2.854 2.048", "N 1.774 2.164 1.024", "N 0.000 5.025 2.048"]}}, "path_r2SCAN": {"columns": ["strain_percent", "stress_GPa", "energy_meV_per_atom", "volume_change_percent", "strain_along_x_percent", "strain_along_y_percent", "the_In–N_bond_that_stretches_most_ang", "gap_eV"], "rows": ["0.0 | 0.01 | 0.0 | 0.0 | 0.0 | 0.0 | 2.161 | 0.0", "1.0 | 1.61 | 0.8 | 0.4 | -0.4 | -0.2 | 2.166 | 0.0", "2.5 | 4.05 | 4.8 | 0.9 | -0.9 | -0.6 | 2.175 | 0.0", "5.0 | 8.19 | 19.2 | 1.8 | -1.7 | -1.4 | 2.192 | 0.0", "7.5 | 12.2 | 43.0 | 2.6 | -2.3 | -2.3 | 2.211 | 0.0", "10.0 | 16.0 | 75.5 | 3.4 | -2.8 | -3.3 | 2.235 | 0.0", "12.5 | 19.5 | 115.8 | 4.2 | -3.2 | -4.3 | 2.261 | 0.0", "15.0 | 22.5 | 162.7 | 4.9 | -3.3 | -5.7 | 2.293 | 0.0", "16.2 | 23.3 | 187.9 | 4.6 | -3.1 | -7.1 | 2.303 | 0.0", "16.9 | 23.6 | 200.9 | 4.4 | -3.0 | -7.9 | 2.309 | 0.0", "17.2 | 23.2 | 207.4 | 3.8 | -2.6 | -9.1 | 2.306 | 0.0"]}, "tests_of_stability_r2SCAN": {"columns": ["strain_percent", "lowest_phonon", "stiffness_of_the_softest_long_wave_GPa"], "rows": ["16.2 | 2.06 THz at q = (0, 0, 0.5) | 13.3"]}, "path_PBEsol_strain_percent_and_stress_GPa": "0.0 0.0; 1.0 1.52; 2.5 3.88; 5.0 7.87; 7.5 11.7; 10.0 15.4; 12.5 18.8; 15.0 21.7; 16.7 23.1; 17.1 23.0; 17.5 23.1; 17.8 22.7", "path_RPBE_strain_percent_and_stress_GPa": "0.0 0.0; 1.0 1.45; 2.5 3.66; 5.0 7.29; 7.5 10.8; 10.0 13.9; 12.5 16.8; 15.0 19.0; 17.5 20.7; 20.0 21.3; 22.5 20.9; 25.0 4.57", "at_the_highest_stress_r2SCAN": {"space_group": "Cmc2_1 (36)", "stresses_xx_yy_zz_yz_xz_xy_GPa_tension_positive": [-0.03, -0.03, 23.6, 0.0, 0.0, 0.0], "bonds_in_the_cell_with_their_lengths_unstrained_and_here_ang": ["2 In–N: 2.16 to 2.31", "4 In–N: 2.16 to 2.22", "2 In–N: 2.17 to 2.19"], "structure": {"cell_ang": [[-1.721, 0.0, 3.591], [3.442, 0.0, 0.0], [0.0, 5.269, 0.0]], "atoms_ang": ["In 1.721 -0.101 1.150", "In 0.000 2.534 2.440", "N 1.721 2.087 1.115", "N 0.000 4.722 2.476"]}}, "gaps_there_on_HSE06's_mesh_eV": {"HSE06": 0.12, "r2SCAN": 0.1}, "run_times": ["r²SCAN relaxation of the crystal, in VASP (4 atoms): 453 s on 16 vCPUs (AMD EPYC).", "r²SCAN relaxations along the path, in VASP, 5 runs (4 atoms): 1,223 to 1,506 s each on 16 vCPUs (AMD EPYC, Intel Xeon).", "r²SCAN single point at the peak, and a trial of moments, in VASP (4 atoms): 367 s on 16 vCPUs (AMD EPYC).", "HSE06 single point at the peak, in VASP (4 atoms): 1,533 s on 32 vCPUs (AMD EPYC).", "r²SCAN single point at the peak, in VASP (4 atoms): 35 s on 16 vCPUs (Intel Xeon).", "r²SCAN phonons and stiffness of the unstrained crystal, in VASP (32 atoms): 7,114 s on 32 vCPUs (AMD EPYC).", "r²SCAN phonons and stiffness of the strained crystal, in VASP (32 atoms): 8,381 s on 32 vCPUs (AMD EPYC).", "PBEsol relaxation of the crystal, in VASP (4 atoms): 81 s on 16 vCPUs (AMD EPYC).", "PBEsol relaxations along the path, in VASP, 2 runs (4 atoms): 979 to 1,553 s each on 16 vCPUs (AMD EPYC).", "RPBE relaxation of the crystal, in VASP (4 atoms): 126 s on 16 vCPUs (AMD EPYC).", "RPBE relaxations along the path, in VASP (4 atoms): 1,633 s on 16 vCPUs (AMD EPYC)."]}